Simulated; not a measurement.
{"material": "C2/c Bi₂Ti₄O₁₁(201) on P-3m1 SnSe₂(0001)", "family": "junctions of semiconductors and insulators", "design": {"substrate": "SnSe2", "film": "Bi2Ti4O11", "fit": 1}, "method": "One abrupt interface between two stoichiometric slabs in vacuum, at 0 K, with the film strained to the substrate. Indices are on the axes of each space group's standard setting. Each crystal was relaxed beforehand in r²SCAN+rVV10 in VASP. The learned potential PET-MAD ranked its faces and endings, and with D3 chose the arrangement, and but for magnetic metals and some other magnets set the film's thinning and inner displacements and each slab's far face, which DFT holds as they are. r²SCAN+rVV10 in our DFT code (PAW, 480 eV, dipole correction) relaxed up to 6 Å on each side of the interface, and the same atoms of each slab alone, for up to three pairs of endings. The values are those of the pair with the highest work of separation less the cost of its two cuts, which is the potential's less what the bare slabs gain in DFT. Band edges are those of the unstrained bulk crystals in HSE06, plus any spin–orbit shift from r²SCAN in VASP, lined up by the atoms' potentials in each slab's middle, and followed to the interface along any field there.", "check_against_measurements": {"summary": "The valence offsets were compared with published measurements on 103 pairs, whatever face was measured, and the conduction offsets on 40, many of them derived from measured gaps. They were 0.91 and 0.93 eV off (root mean square). Half of the valence offsets were within 0.38 eV, but 19 missed by over 1 eV, and the worst by 3.9 eV. Sorted afterwards, those with a face that is said to be made neutral by a partly filled plane, or with a warning of a field, did no better than predicting no change, and those with a gap of over 6 eV were about 1.2 eV off. The work and the dipole are unchecked. About a fifth of the library was added after this comparison: most of its magnets, ordered alloys and semimetals, every crystal of over 24 atoms, and those with Pr, Nd or a noble gas.", "properties": {"valence offset": {"bar": "missed, with a mean error in a change of 0.92 eV, against a bar of 0.35 and 1.76 for predicting no change", "least_change_taken_as_resolved": "0.95 eV"}, "conduction offset": {"bar": "missed, with a mean error in a change of 0.70 eV, against a bar of 0.35 and 1.42 for predicting no change", "least_change_taken_as_resolved": "0.95 eV"}}}, "known_limit": "Our DFT code often warns that a k-mesh, which is shifted off Γ, lacks the crystal's symmetry. For 107 bulk crystals with that warning, the HSE06 gaps were within 0.1 eV of VASP's. Its effect on the slabs is untested.", "warnings": ["Only those faces of Bi₂Ti₄O₁₁ that have small cells were tried, so it may have one of lower energy.", "Nothing tests how far the two crystals would react in time, or whether this interface could be grown. Other faces, endings or oxygen contents can give very different values."], "caution": "Some of these results are doubtful; see the notes after them.", "substrate": {"formula": "SnSe2", "space_group": "P-3m1", "lattice_lengths_A": [3.835, 3.835, 6.22], "face": "(0001)", "cells_in_the_ending": 1, "outer_planes_before_relaxing": "Se, Sn at 1.6 Å", "on_the_relaxed_bare_face": "each element's outermost atom lies at a depth of 0.0 Å for Se and 1.6 Å for Sn", "hse06_gap_eV": 1.27, "r2scan_rvv10_gap_without_spin_orbit_coupling_eV": 0.89, "spin_orbit_coupling_included": true, "bare_ionisation_energy_eV": 6.44, "bare_electron_affinity_eV": 5.17}, "film": {"formula": "Bi2Ti4O11", "space_group": "C2/c", "lattice_lengths_A": [14.6, 3.801, 14.941], "face": "(201)", "cells_in_the_ending": 1, "outer_planes_before_relaxing": "O, O₂ at 0.5 Å, BiTiO₂ at 1.0 Å, Ti₂O₂ at 1.5 Å", "on_the_relaxed_bare_face": "each element's outermost atom lies at a depth of 0.0 Å for O, 0.8 Å for Bi and 1.2 Å for Ti", "note": "The lattice lengths are the unstrained crystal's, and the bare levels the strained film's.", "hse06_gap_eV": 3.56, "r2scan_rvv10_gap_without_spin_orbit_coupling_eV": 2.52, "spin_orbit_coupling_included": true, "bare_ionisation_energy_eV": 8.03, "bare_electron_affinity_eV": 4.47}, "fit": "1 cell of Bi₂Ti₄O₁₁(201) on 5 of SnSe₂(0001), with [010] along [11-20], in 63.7 Å² and 162 atoms; the film is strained by +0.9% and −2.2% in the plane and +0.7% along its normal", "values": {"valence_offset_eV": -1.27, "conduction_offset_eV": 1.02, "work_of_separation_J_per_m2": 0.32, "shortest_distance_across_A": 2.93, "interface_dipole_eV": 0.32, "alignment": "straddling (type I), with the lower conduction edge in SnSe₂ and the higher valence edge in SnSe₂"}, "standard_errors": {}, "definitions": {"valence_offset_eV": "The film's valence edge less the substrate's.", "conduction_offset_eV": "The film's conduction edge less the substrate's.", "work_of_separation_J_per_m2": "The energy to part the interface into two relaxed slabs, with the film still strained.", "shortest_distance_across_A": "The shortest distance between an atom of the substrate and one of the film.", "interface_dipole_eV": "How far joining raises the film's levels against the substrate's, from where a common vacuum level puts them."}, "search": ["the learned potential PET-MAD, with D3's dispersion, relaxed 32 placings, and has a work of separation of 0.33 J/m² for this one", "SnSe₂ ends, before relaxing and in one cell of its face, in Se, Sn at 1.6 Å", "Bi₂Ti₄O₁₁ ends, before relaxing and in one cell of its face, in O, O₂ at 0.5 Å, BiTiO₂ at 1.0 Å, Ti₂O₂ at 1.5 Å"], "other_endings": [], "bonding": "shortest distance across 2.93 Å (O–Se, the film's atom first); contacts within 1.17 times their covalent radii and 0.7 Å of both atoms' shortest: Ti–Se 1.6 per nm² at 3.23 Å", "structure": {"cell_A": [[3.834, 0.0, 0.0], [-1.917, 16.604, 0.0], [0.0, 0.0, 56.0]], "symbols": "Se Sn Se Se Sn Se Se Sn Se Se Sn Se Se Sn Se Se Sn Se Se Sn Se Se Sn Se Se Sn Se Se Sn Se Se Sn Se Se Sn Se Se Sn Se Se Sn Se Se Sn Se Se Sn Se Se Sn Se Se Sn Se Se Sn Se Se Sn Se O O O Bi O Ti O Ti O Ti O Ti O Bi O O O O O O Bi O Ti O Ti O Ti O Ti O Bi O O O O O O Bi O Ti O Ti O Ti O Ti O Bi O O O O O O Bi O Ti O Ti O Ti O Ti O Bi O O O O O O Bi O Ti O Ti O Ti O Ti O Bi O O O O O O Bi O Ti O Ti O Ti O Ti O Bi O O O", "substrate_atoms": 60, "positions_from_the_learned_potential_A": [[1.92, 1.11, 6.54], [0.01, 0.0, 8.11], [0.0, 2.22, 9.68], [1.92, 1.11, 12.71], [0.0, 0.0, 14.29], [0.0, 2.21, 15.86], [1.92, 1.11, 18.93], [0.0, 0.0, 20.51], [0.0, 2.21, 22.08], [1.94, 3.3, 25.2], [0.03, 2.21, 26.77], [0.02, 4.38, 28.34], [0.01, 4.43, 6.54], [1.93, 3.32, 8.11], [1.92, 5.54, 9.68], [0.0, 4.43, 12.71], [1.92, 3.32, 14.29], [1.92, 5.53, 15.86], [0.0, 4.43, 18.93], [1.92, 3.32, 20.51], [1.92, 5.53, 22.08], [0.02, 6.6, 25.16], [1.94, 5.51, 26.75], [1.94, 7.66, 28.31], [1.92, 7.75, 6.54], [0.01, 6.64, 8.11], [0.0, 8.86, 9.68], [1.92, 7.75, 12.71], [0.0, 6.64, 14.29], [0.0, 8.86, 15.86], [1.92, 7.75, 18.93], [0.0, 6.64, 20.51], [0.0, 8.86, 22.08], [1.95, 9.9, 25.18], [0.03, 8.79, 26.74], [0.03, 11.09, 28.2], [0.01, 11.07, 6.54], [1.93, 9.97, 8.11], [1.92, 12.18, 9.68], [0.0, 11.07, 12.71], [1.92, 9.96, 14.29], [1.92, 12.18, 15.86], [0.0, 11.07, 18.93], [1.92, 9.96, 20.51], [1.92, 12.18, 22.08], [0.01, 13.28, 25.07], [1.94, 12.19, 26.65], [1.93, 14.39, 28.22], [1.92, 14.4, 6.54], [0.01, 13.29, 8.11], [0.0, 15.5, 9.68], [1.92, 14.39, 12.71], [0.0, 13.28, 14.29], [0.0, 15.5, 15.86], [1.92, 14.39, 18.93], [0.0, 13.28, 20.51], [0.0, 15.5, 22.08], [0.03, 0.04, 25.15], [0.03, 15.47, 26.68], [1.96, 1.06, 28.31], [-1.64, 16.58, 49.46], [2.01, 13.33, 49.1], [0.3, 10.71, 48.87], [-0.22, 14.65, 48.67], [2.13, 8.6, 48.54], [0.18, 9.03, 48.28], [0.21, 6.96, 48.33], [2.13, 3.12, 47.68], [2.12, 4.85, 48.28], [2.13, 6.67, 47.96], [0.2, 2.83, 47.95], [0.18, 0.75, 47.95], [2.12, 1.18, 47.81], [1.8, 11.85, 47.63], [-1.6, 15.55, 47.16], [0.15, 13.13, 46.96], [0.21, 9.41, 46.53], [2.12, 6.79, 46.18], [2.13, 3.34, 45.83], [0.16, 0.95, 45.61], [0.36, 4.72, 45.14], [0.24, 15.38, 45.15], [-1.63, 15.64, 45.25], [2.14, 13.67, 45.0], [0.2, 9.73, 44.74], [0.29, 11.5, 44.76], [0.21, 13.4, 44.81], [2.13, 9.38, 44.51], [2.19, 7.45, 44.39], [0.21, 7.62, 44.36], [2.51, 1.66, 44.26], [2.06, 5.52, 43.97], [0.23, 3.13, 43.76], [-1.72, 16.13, 43.37], [0.2, 13.51, 42.97], [0.17, 9.9, 42.59], [2.18, 7.51, 42.38], [1.86, 11.23, 42.07], [0.19, 5.35, 41.96], [2.08, 5.62, 41.94], [2.11, 3.65, 41.8], [-1.72, 16.28, 41.57], [0.11, 1.52, 41.55], [0.2, 3.36, 41.55], [0.19, 15.99, 41.31], [0.16, 14.01, 41.18], [2.1, 14.29, 41.15], [-0.06, 8.4, 41.05], [0.26, 12.12, 40.74], [2.09, 9.73, 40.53], [2.12, 6.13, 40.15], [0.2, 3.5, 39.74], [-1.68, 16.5, 39.36], [0.14, 14.11, 39.15], [2.38, 1.22, 38.84], [2.13, 11.95, 38.73], [0.24, 12.22, 38.72], [0.21, 10.24, 38.58], [2.12, 6.27, 38.34], [2.21, 8.11, 38.33], [2.11, 9.95, 38.32], [0.21, 5.98, 38.09], [0.24, 4.01, 37.95], [2.13, 4.28, 37.93], [-1.45, 15.0, 37.82], [0.14, 2.12, 37.51], [0.23, 16.33, 37.3], [0.2, 12.73, 36.92], [2.12, 10.1, 36.51], [2.09, 6.49, 36.13], [0.2, 4.14, 35.95], [-0.2, 7.97, 35.62], [2.08, 2.02, 35.53], [0.1, 2.19, 35.51], [0.17, 0.28, 35.35], [0.18, 12.85, 35.09], [0.09, 14.76, 35.13], [0.17, 16.53, 35.1], [2.08, 12.58, 34.89], [2.03, 10.6, 34.65], [0.16, 10.88, 34.73], [1.95, 4.9, 34.77], [2.14, 8.68, 34.29], [0.17, 6.3, 34.07], [0.17, 2.85, 33.72], [2.08, 0.23, 33.32], [0.22, 13.14, 32.96], [2.03, 10.68, 32.76], [-1.47, 14.4, 32.29], [0.19, 8.48, 32.11], [2.12, 8.89, 31.96], [2.11, 6.81, 31.93], [0.16, 2.96, 31.94], [0.19, 4.78, 31.67], [0.17, 6.52, 32.23], [2.08, 2.67, 31.59], [2.1, 0.59, 31.54], [0.16, 1.02, 31.33], [0.49, 11.58, 31.33], [0.07, 15.48, 31.02], [2.18, 12.87, 30.88], [2.05, 9.65, 30.44]], "relaxed_positions_A": [[1.92, 1.11, 6.54], [0.01, 0.0, 8.11], [0.0, 2.22, 9.68], [1.92, 1.11, 12.71], [0.0, 0.0, 14.29], [0.0, 2.21, 15.86], [1.92, 1.11, 18.93], [0.0, 0.0, 20.51], [0.0, 2.21, 22.08], [1.94, 3.29, 25.22], [0.03, 2.2, 26.8], [0.02, 4.38, 28.36], [0.01, 4.43, 6.54], [1.93, 3.32, 8.11], [1.92, 5.54, 9.68], [0.0, 4.43, 12.71], [1.92, 3.32, 14.29], [1.92, 5.53, 15.86], [0.0, 4.43, 18.93], [1.92, 3.32, 20.51], [1.92, 5.53, 22.08], [0.02, 6.58, 25.18], [1.94, 5.5, 26.77], [1.94, 7.67, 28.33], [1.92, 7.75, 6.54], [0.01, 6.64, 8.11], [0.0, 8.86, 9.68], [1.92, 7.75, 12.71], [0.0, 6.64, 14.29], [0.0, 8.86, 15.86], [1.92, 7.75, 18.93], [0.0, 6.64, 20.51], [0.0, 8.86, 22.08], [1.95, 9.89, 25.18], [0.03, 8.78, 26.75], [0.03, 11.09, 28.21], [0.01, 11.07, 6.54], [1.93, 9.97, 8.11], [1.92, 12.18, 9.68], [0.0, 11.07, 12.71], [1.92, 9.96, 14.29], [1.92, 12.18, 15.86], [0.0, 11.07, 18.93], [1.92, 9.96, 20.51], [1.92, 12.18, 22.08], [0.02, 13.27, 25.08], [1.94, 12.18, 26.65], [1.93, 14.39, 28.24], [1.92, 14.4, 6.54], [0.01, 13.29, 8.11], [0.0, 15.5, 9.68], [1.92, 14.39, 12.71], [0.0, 13.28, 14.29], [0.0, 15.5, 15.86], [1.92, 14.39, 18.93], [0.0, 13.28, 20.51], [0.0, 15.5, 22.08], [0.03, 0.03, 25.17], [0.02, 15.47, 26.7], [1.96, 1.06, 28.34], [-1.65, 16.59, 49.48], [2.0, 13.34, 49.11], [0.29, 10.72, 48.89], [-0.23, 14.66, 48.69], [2.12, 8.61, 48.56], [0.17, 9.04, 48.29], [0.21, 6.97, 48.35], [2.13, 3.13, 47.7], [2.11, 4.86, 48.29], [2.12, 6.68, 47.98], [0.2, 2.84, 47.97], [0.18, 0.76, 47.97], [2.11, 1.19, 47.83], [1.79, 11.86, 47.65], [-1.6, 15.56, 47.17], [0.15, 13.14, 46.98], [0.2, 9.42, 46.54], [2.11, 6.8, 46.2], [2.12, 3.35, 45.85], [0.15, 0.96, 45.63], [0.35, 4.73, 45.16], [0.23, 15.39, 45.17], [-1.64, 15.65, 45.27], [2.13, 13.68, 45.02], [0.2, 9.74, 44.75], [0.28, 11.51, 44.77], [0.2, 13.41, 44.82], [2.12, 9.39, 44.52], [2.19, 7.46, 44.41], [0.2, 7.63, 44.38], [2.5, 1.67, 44.28], [2.05, 5.53, 43.99], [0.23, 3.14, 43.77], [-1.73, 16.14, 43.39], [0.2, 13.52, 42.99], [0.16, 9.91, 42.61], [2.17, 7.53, 42.39], [1.85, 11.24, 42.09], [0.18, 5.36, 41.98], [2.07, 5.63, 41.96], [2.1, 3.66, 41.82], [-1.72, 16.29, 41.59], [0.1, 1.53, 41.57], [0.19, 3.37, 41.57], [0.18, 16.0, 41.33], [0.15, 14.02, 41.19], [2.1, 14.3, 41.17], [-0.07, 8.42, 41.06], [0.25, 12.13, 40.76], [2.08, 9.74, 40.55], [2.11, 6.14, 40.16], [0.19, 3.52, 39.76], [-1.69, 16.51, 39.38], [0.13, 14.12, 39.17], [2.37, 1.23, 38.86], [2.12, 11.96, 38.75], [0.23, 12.23, 38.73], [0.2, 10.26, 38.59], [2.11, 6.28, 38.36], [2.2, 8.12, 38.34], [2.1, 9.96, 38.34], [0.2, 6.0, 38.1], [0.23, 4.02, 37.96], [2.13, 4.29, 37.94], [-1.46, 15.01, 37.83], [0.13, 2.13, 37.53], [0.23, 16.34, 37.32], [0.19, 12.74, 36.93], [2.11, 10.11, 36.53], [2.08, 6.5, 36.15], [0.2, 4.15, 35.96], [-0.19, 7.97, 35.64], [2.08, 2.02, 35.54], [0.12, 2.19, 35.52], [0.17, 0.27, 35.36], [0.18, 12.86, 35.1], [0.09, 14.75, 35.14], [0.17, 16.53, 35.12], [2.08, 12.59, 34.9], [2.04, 10.62, 34.67], [0.16, 10.88, 34.75], [1.93, 4.91, 34.78], [2.15, 8.69, 34.3], [0.17, 6.31, 34.09], [0.17, 2.85, 33.73], [2.08, 0.24, 33.33], [0.22, 13.14, 32.98], [2.01, 10.69, 32.78], [-1.45, 14.4, 32.33], [0.19, 8.47, 32.13], [2.12, 8.89, 32.0], [2.1, 6.82, 31.96], [0.16, 2.95, 31.95], [0.19, 4.78, 31.7], [0.16, 6.53, 32.24], [2.07, 2.67, 31.6], [2.1, 0.59, 31.54], [0.15, 1.03, 31.33], [0.51, 11.6, 31.33], [0.05, 15.48, 31.04], [2.18, 12.89, 30.9], [2.04, 9.66, 30.48]], "largest_force_eV_per_A": 0.065}, "notes_on_the_results": {"warnings": ["The joined cell has rearranged, moving an atom of Se in SnSe₂ by 2.2 Å, and another search could end elsewhere.", "Alone, the slab of SnSe₂ has rearranged, moving an atom of Sn by 2.2 Å, much as in the joined cell. Its bare levels are that slab's, and the work is measured against it."]}, "run_times": ["structure search with the learned potential PET-MAD and D3 (162 atoms): 485 s on 16 vCPUs (AMD EPYC).", "r²SCAN+rVV10 potentials and edges of a bulk crystal in our DFT code, 2 runs (3 to 34 atoms): 5 to 15 s each on 16 vCPUs (AMD EPYC, Intel Xeon).", "HSE06 band edges of a bulk crystal in our DFT code (3 atoms): 6 s on 16 vCPUs (AMD EPYC).", "HSE06 band edges of a bulk crystal in our DFT code (34 atoms): 14 s on 60 vCPUs (AMD EPYC).", "r²SCAN+rVV10 relaxation of a slab in our DFT code, 3 runs (60 to 162 atoms): 52 to 346 s each on 16 vCPUs (AMD EPYC).", "r²SCAN+rVV10 single point of a slab in our DFT code, 3 runs (60 to 162 atoms): 68 to 508 s each on 16 vCPUs (Intel Xeon)."]}